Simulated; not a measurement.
{"formula": "Sc2Pd8As", "space_group": "P4/mmm", "property": "Bader charges", "method": {"name": "r²SCAN, with Bader's analysis of the density", "program": "our DFT code", "known_error": "In our tests on over 100 crystals, our DFT code's and VASP's mean charges of an element differed by 0.01 e in the median, and by about 0.3 e at most, in perchlorates, where our DFT code's match a calculation with all the electrons."}, "notes": ["Sites are numbered by element in the order of the structure's list, and are given only where an element's atoms differ by 0.05 e or more.", "A Bader charge is not an oxidation state: in a salt it's usually smaller, and in an alloy it also counts how the atoms share the space.", "Our own script averages the atoms' charges, and gives any maximum of the density on a bond between two like atoms of a non-metal or metalloid to those atoms.", "Electrons between the atoms, as in an electride, count as an atom's unless the density has a maximum there."], "structure": {"cell": {"a": 3.999, "c": 10.913}, "sites": [["Sc", "2g", 0, 0, 0.3229], ["Pd", "2e", 0, 0.5, 0.5], ["Pd", "2h", 0.5, 0.5, 0.3201], ["Pd", "4i", 0, 0.5, 0.1376], ["As", "1c", 0.5, 0.5, 0]], "relaxed_in": "r²SCAN", "starting_structure": "a guess, made by putting other elements into another crystal's structure, and relaxing or resizing it with learned potentials"}, "values": {"mean_charges_e": {"Sc": 1.67, "Pd": -0.44, "As": 0.17}, "charges_of_unlike_sites_e": {"Pd1": -0.59, "Pd2": -0.54, "Pd3": -0.31}, "mean_basin_volumes_Å3": {"Sc": 9.9, "Pd": 17.6, "As": 14.3}}, "ground_state": {"method": "r²SCAN", "program": "our DFT code", "energy_above_hull_meV_per_atom": 0, "magnetic_order": "none"}, "run_times": {"this_property": ["Our DFT code, r²SCAN single point with Bader charges (11 atoms, 486 k-points): 30 s on 4 vCPUs (AMD EPYC)."]}}